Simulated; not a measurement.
{"series": "Adsorption of compounds of Ru on hydroxylated wurtzite ZnO(10-10), with 3.0 terminal OH, 3.0 bridging OH and 3.0 H₂O per nm²", "what_changes": "the ligands", "about": "These values are gathered from the members' own records, and the series may have further members that aren't given here. A pair of members is compared in the methods that have both. The methods disagree on it if two put it in opposite orders, each by more than any stated margin, and it's otherwise too close to tell if one is within that margin. Signs are counted likewise. A percentage is null where the mean size is within the margin. Agreement between methods doesn't show that they're right.", "quantities": [{"quantity": "adsorption energy, in eV", "methods_and_checks": ["Plane-wave PAW DFT, with one adsorbate in a periodic slab's cell. A learned potential proposed the poses, r²SCAN+rVV10 relaxed the best, and the other functionals took its lowest structure, which they relaxed again on metals and left as it was elsewhere, so another form may be lower in them. Each value is for the lowest structure found in which the adsorbate stays whole, counted from the clean slab and the free adsorbate, and is negative for binding. A member that reacted in every start, or in effect in its lowest structure, is missing. Reactions weren't searched for and no barrier was calculated, so a member with no remark on a lower product may be only metastable too. Members can also differ in their cell, as each one's coverage shows, and unlike surfaces in their slab's thickness and in how fully they're ended."], "members": [{"member": "RuO4", "note": "0.7 per nm²; no bond to the surface; its class is unchecked against measurements", "r²SCAN+rVV10": -0.63, "rev-vdW-DF2": -0.41, "RPBE-D3": -0.59, "HSE06-D3": -0.55, "ωB97M-V": -0.51}, {"member": "RuCp2", "note": "0.7 per nm²; no bond to the surface; its class is unchecked against measurements", "r²SCAN+rVV10": -0.74, "rev-vdW-DF2": -0.55, "RPBE-D3": -0.7, "HSE06-D3": -0.72, "ωB97M-V": -0.75}, {"member": "Ru(EtCp)2", "note": "0.7 per nm²; no bond to the surface; its class is unchecked against measurements", "r²SCAN+rVV10": -0.97, "rev-vdW-DF2": -0.75, "RPBE-D3": -0.89, "HSE06-D3": -0.93, "ωB97M-V": -0.98}], "agreement": {"margin": 0.05, "all methods": {"on_each_member's_sign": {"agree": 3, "disagree": 0}, "on_each_pair's_order": {"agree": 3, "disagree": 0}}, "rev-vdW-DF2 against r²SCAN+rVV10": {"on_each_member's_sign": {"agree": 3, "disagree": 0}, "on_each_pair's_order": {"agree": 3, "disagree": 0}, "mean_difference": 0.21, "mean_absolute_difference_as_percent_of_the_mean_size": 26.9, "mean_absolute_difference_in_changes_between_members_as_percent_of_their_mean_size": 8.8}, "RPBE-D3 against r²SCAN+rVV10": {"on_each_member's_sign": {"agree": 3, "disagree": 0}, "on_each_pair's_order": {"agree": 3, "disagree": 0}, "mean_difference": 0.0533, "mean_absolute_difference_as_percent_of_the_mean_size": 6.8, "mean_absolute_difference_in_changes_between_members_as_percent_of_their_mean_size": 11.8}, "HSE06-D3 against r²SCAN+rVV10": {"on_each_member's_sign": {"agree": 3, "disagree": 0}, "on_each_pair's_order": {"agree": 3, "disagree": 0}, "mean_difference": 0.0467, "mean_absolute_difference_as_percent_of_the_mean_size": 6.0, "mean_absolute_difference_in_changes_between_members_as_percent_of_their_mean_size": 17.6}, "ωB97M-V against r²SCAN+rVV10": {"on_each_member's_sign": {"agree": 3, "disagree": 0}, "on_each_pair's_order": {"agree": 3, "disagree": 0}, "mean_difference": 0.0333, "mean_absolute_difference_as_percent_of_the_mean_size": 6.0, "mean_absolute_difference_in_changes_between_members_as_percent_of_their_mean_size": 38.2}}}]}